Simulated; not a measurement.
{"material": "R-3m MgCN₂(01-12) on P4/nmm SnO(001)", "family": "junctions of semiconductors and insulators", "design": {"substrate": "SnO", "film": "MgCN2", "fit": 1}, "method": "One abrupt interface between two stoichiometric slabs in vacuum, at 0 K, with the film strained to the substrate. Indices are on the axes of each space group's standard setting. Each crystal was relaxed beforehand in r²SCAN+rVV10 in VASP. The learned potential PET-MAD ranked its faces and endings, and with D3 chose the arrangement, and but for magnetic metals and some other magnets set the film's thinning and inner displacements and each slab's far face, which DFT holds as they are. r²SCAN+rVV10 in our DFT code (PAW, 480 eV, dipole correction) relaxed up to 6 Å on each side of the interface, and the same atoms of each slab alone, for up to three pairs of endings. The values are those of the pair with the highest work of separation less the cost of its two cuts, which is the potential's less what the bare slabs gain in DFT. Band edges are those of the unstrained bulk crystals in HSE06, plus any spin–orbit shift from r²SCAN in VASP, lined up by the atoms' potentials in each slab's middle, and followed to the interface along any field there.", "check_against_measurements": {"summary": "The valence offsets were compared with published measurements on 103 pairs, whatever face was measured, and the conduction offsets on 40, many of them derived from measured gaps. They were 0.91 and 0.93 eV off (root mean square). Half of the valence offsets were within 0.38 eV, but 19 missed by over 1 eV, and the worst by 3.9 eV. Sorted afterwards, those with a face that is said to be made neutral by a partly filled plane, or with a warning of a field, did no better than predicting no change, and those with a gap of over 6 eV were about 1.2 eV off. The work and the dipole are unchecked. About a fifth of the library was added after this comparison: most of its magnets, ordered alloys and semimetals, every crystal of over 24 atoms, and those with Pr, Nd or a noble gas.", "properties": {"valence offset": {"bar": "missed, with a mean error in a change of 0.92 eV, against a bar of 0.35 and 1.76 for predicting no change", "least_change_taken_as_resolved": "0.95 eV"}, "conduction offset": {"bar": "missed, with a mean error in a change of 0.70 eV, against a bar of 0.35 and 1.42 for predicting no change", "least_change_taken_as_resolved": "0.95 eV"}}}, "known_limit": "Our DFT code often warns that a k-mesh, which is shifted off Γ, lacks the crystal's symmetry. For 107 bulk crystals with that warning, the HSE06 gaps were within 0.1 eV of VASP's. Its effect on the slabs is untested.", "warnings": ["Nothing tests how far the two crystals would react in time, or whether this interface could be grown. Other faces, endings or oxygen contents can give very different values."], "caution": "Some of these results are doubtful; see the notes after them.", "substrate": {"formula": "SnO", "space_group": "P4/nmm", "lattice_lengths_A": [3.797, 3.797, 4.771], "face": "(001)", "cells_in_the_ending": 1, "outer_planes_before_relaxing": "Sn, O₂ at 1.2 Å, Sn at 2.3 Å", "on_the_relaxed_bare_face": "each element's outermost atom lies at a depth of 0.0 Å for Sn and 1.2 Å for O", "hse06_gap_eV": 0.24, "r2scan_rvv10_gap_without_spin_orbit_coupling_eV": -0.01, "spin_orbit_coupling_included": true, "bare_ionisation_energy_eV": 4.37, "bare_electron_affinity_eV": 4.13}, "film": {"formula": "MgCN2", "space_group": "R-3m", "lattice_lengths_A": [3.243, 3.243, 14.116], "face": "(01-12)", "cells_in_the_ending": 1, "outer_planes_before_relaxing": "N, MgC at 0.5 Å, N at 0.9 Å, N at 2.6 Å", "on_the_relaxed_bare_face": "each element's outermost atom lies at a depth of 0.0 Å for N, 0.3 Å for C and 0.4 Å for Mg", "note": "The lattice lengths are the unstrained crystal's, and the bare levels the strained film's.", "hse06_gap_eV": 5.03, "r2scan_rvv10_gap_without_spin_orbit_coupling_eV": 4.21, "spin_orbit_coupling_included": false, "bare_ionisation_energy_eV": 6.06, "bare_electron_affinity_eV": 1.03}, "fit": "5 cells of MgCN₂(01-12) on 6 of SnO(001), with [4-3-11] along [120], in 86.5 Å² and 260 atoms; the film is strained by +4.7% and +0.6% in the plane and −1.4% along its normal", "values": {"valence_offset_eV": -1.65, "conduction_offset_eV": 3.14, "work_of_separation_J_per_m2": 0.25, "shortest_distance_across_A": 3.44, "interface_dipole_eV": 0.04, "alignment": "straddling (type I), with the lower conduction edge in SnO and the higher valence edge in SnO"}, "standard_errors": {}, "definitions": {"valence_offset_eV": "The film's valence edge less the substrate's.", "conduction_offset_eV": "The film's conduction edge less the substrate's.", "work_of_separation_J_per_m2": "The energy to part the interface into two relaxed slabs, with the film still strained.", "shortest_distance_across_A": "The shortest distance between an atom of the substrate and one of the film.", "interface_dipole_eV": "How far joining raises the film's levels against the substrate's, from where a common vacuum level puts them."}, "search": ["the learned potential PET-MAD, with D3's dispersion, relaxed 32 placings, and has a work of separation of 0.25 J/m² for this one", "SnO ends, before relaxing and in one cell of its face, in Sn, O₂ at 1.2 Å, Sn at 2.3 Å", "MgCN₂ ends, before relaxing and in one cell of its face, in N, MgC at 0.5 Å, N at 0.9 Å, N at 2.6 Å"], "other_endings": [], "bonding": "shortest distance across 3.44 Å (N–Sn, the film's atom first); contacts within 1.17 times their covalent radii and 0.7 Å of both atoms' shortest: none", "structure": {"cell_A": [[3.797, 7.594, 0.0], [-7.594, 7.594, 0.0], [0.0, 0.0, 56.0]], "symbols": "Sn O O Sn Sn O O Sn Sn O O Sn Sn O O Sn Sn O O Sn Sn O O Sn Sn O O Sn Sn O O Sn Sn O O Sn Sn O O Sn Sn O O Sn Sn O O Sn Sn O O Sn Sn O O Sn Sn O O Sn Sn O O Sn Sn O O Sn Sn O O Sn Sn O O Sn Sn O O Sn Sn O O Sn Sn O O Sn Sn O O Sn Sn O O Sn Sn O O Sn Sn O O Sn Sn O O Sn Sn O O Sn Sn O O Sn Sn O O Sn N Mg C N N Mg C N N Mg C N N Mg C N N Mg C N N Mg C N N Mg C N N Mg C N N Mg C N N Mg C N N Mg C N N Mg C N N Mg C N N Mg C N N Mg C N N Mg C N N Mg C N N Mg C N N Mg C N N Mg C N N Mg C N N Mg C N N Mg C N N Mg C N N Mg C N N Mg C N N Mg C N N Mg C N N Mg C N N Mg C N N Mg C N N Mg C N N Mg C N N Mg C N N Mg C N", "substrate_atoms": 120, "positions_from_the_learned_potential_A": [[-3.8, 5.7, 7.55], [-0.01, 11.4, 8.71], [-1.9, 5.7, 8.71], [-1.9, 3.8, 9.86], [-3.8, 5.7, 12.46], [-3.8, 3.8, 13.61], [-1.9, 5.7, 13.61], [-1.9, 3.8, 14.76], [-3.8, 5.7, 17.23], [-3.8, 3.8, 18.38], [-1.9, 5.7, 18.38], [-1.9, 3.8, 19.53], [-3.8, 5.7, 22.0], [-3.8, 3.8, 23.15], [-1.9, 5.7, 23.15], [-1.9, 3.8, 24.3], [-3.81, 5.69, 27.01], [0.06, 11.31, 28.09], [-1.98, 5.77, 28.18], [-1.91, 3.8, 29.3], [-3.8, 9.5, 7.55], [-3.8, 7.6, 8.71], [-1.9, 9.5, 8.71], [-1.9, 7.6, 9.86], [-3.8, 9.49, 12.46], [-3.8, 7.59, 13.61], [-1.9, 9.49, 13.61], [-1.9, 7.59, 14.76], [-3.8, 9.49, 17.23], [-3.8, 7.59, 18.38], [-1.9, 9.49, 18.38], [-1.9, 7.59, 19.53], [-3.8, 9.49, 22.0], [-3.8, 7.59, 23.15], [-1.9, 9.49, 23.15], [-1.9, 7.59, 24.3], [-3.85, 9.53, 26.95], [-3.89, 7.66, 28.08], [-1.89, 9.46, 27.96], [-1.93, 7.66, 29.29], [-3.8, 13.29, 7.55], [-3.8, 11.4, 8.71], [-1.9, 13.29, 8.71], [-1.9, 11.4, 9.86], [-3.8, 13.29, 12.46], [-3.8, 11.39, 13.61], [-5.7, 5.7, 13.61], [-1.9, 11.39, 14.76], [-3.8, 13.29, 17.23], [-3.8, 11.39, 18.38], [-5.7, 5.7, 18.38], [-1.9, 11.39, 19.53], [-3.8, 13.29, 22.0], [-3.8, 11.39, 23.15], [-5.7, 5.7, 23.15], [-1.9, 11.39, 24.3], [-3.73, 13.24, 26.99], [-3.78, 11.37, 28.18], [-1.83, 13.21, 28.26], [-1.87, 11.28, 29.28], [-0.0, 1.9, 7.55], [3.79, 7.6, 8.71], [-5.7, 9.5, 8.71], [-5.7, 7.6, 9.86], [-0.0, 1.9, 12.46], [0.0, 0.0, 13.61], [-5.7, 9.49, 13.61], [-5.7, 7.59, 14.76], [-0.0, 1.9, 17.23], [0.0, 0.0, 18.38], [-5.7, 9.49, 18.38], [-5.7, 7.59, 19.53], [-0.0, 1.9, 22.0], [0.0, 0.0, 23.15], [-5.7, 9.49, 23.15], [-5.7, 7.59, 24.3], [-0.0, 1.9, 27.0], [-7.49, 7.54, 28.09], [-5.76, 9.57, 28.16], [-5.68, 7.62, 29.3], [-0.0, 5.7, 7.55], [-0.01, 3.8, 8.71], [1.89, 5.7, 8.71], [1.89, 3.8, 9.86], [0.0, 5.7, 12.46], [-0.0, 3.8, 13.61], [1.9, 5.7, 13.61], [1.9, 3.8, 14.76], [0.0, 5.7, 17.23], [-0.0, 3.8, 18.38], [1.9, 5.7, 18.38], [1.9, 3.8, 19.53], [0.0, 5.7, 22.0], [-0.0, 3.8, 23.15], [1.9, 5.7, 23.15], [1.9, 3.8, 24.3], [-0.04, 5.74, 26.98], [-0.1, 3.87, 28.09], [1.92, 5.69, 28.0], [1.86, 3.85, 29.3], [-0.0, 9.5, 7.55], [-0.01, 7.6, 8.71], [1.89, 9.5, 8.71], [1.89, 7.6, 9.86], [0.0, 9.49, 12.46], [-0.0, 7.59, 13.61], [-1.9, 1.9, 13.61], [1.9, 7.59, 14.76], [0.0, 9.49, 17.23], [-0.0, 7.59, 18.38], [-1.9, 1.9, 18.38], [1.9, 7.59, 19.53], [0.0, 9.49, 22.0], [-0.0, 7.59, 23.15], [-1.9, 1.9, 23.15], [1.9, 7.59, 24.3], [0.06, 9.43, 26.98], [0.04, 7.58, 28.22], [-1.82, 1.83, 28.21], [1.98, 7.52, 29.29], [-0.36, 2.63, 48.45], [-2.45, 3.03, 48.06], [0.17, 1.58, 48.16], [-6.89, 8.1, 47.83], [-2.37, 2.87, 45.93], [-1.48, 4.86, 45.6], [1.18, 3.35, 45.55], [-5.9, 9.9, 45.17], [-1.31, 4.57, 43.44], [-5.77, 9.6, 43.01], [-0.84, 3.53, 43.01], [-0.36, 2.48, 42.57], [2.78, 7.78, 40.87], [-0.16, 2.18, 40.43], [-2.82, 3.7, 40.43], [0.69, 4.17, 40.0], [0.04, 1.88, 38.3], [0.89, 3.87, 37.86], [-7.09, 8.43, 37.86], [-1.3, 4.35, 37.42], [-2.03, 2.06, 35.7], [-1.13, 4.05, 35.29], [-6.06, 10.14, 35.3], [-5.56, 9.1, 34.91], [-1.0, 3.83, 33.07], [-5.46, 8.89, 32.78], [-0.49, 2.77, 32.68], [0.02, 1.73, 32.32], [-2.63, 7.19, 48.45], [-4.73, 7.59, 48.06], [-2.11, 6.13, 48.16], [-1.57, 5.06, 47.83], [-4.65, 7.42, 45.93], [-3.75, 9.42, 45.6], [-1.1, 7.9, 45.55], [-0.58, 6.86, 45.17], [-3.59, 9.13, 43.44], [-0.46, 6.56, 43.01], [-3.11, 8.08, 43.01], [-2.64, 7.04, 42.57], [-3.29, 4.75, 40.87], [-2.44, 6.74, 40.43], [-5.1, 8.26, 40.43], [-1.59, 8.73, 40.0], [-2.24, 6.44, 38.3], [-1.39, 8.43, 37.86], [-1.77, 5.39, 37.86], [-3.58, 8.9, 37.42], [-4.3, 6.62, 35.69], [-3.42, 8.62, 35.27], [-0.75, 7.09, 35.32], [-0.23, 6.05, 34.96], [-3.31, 8.39, 33.02], [-0.15, 5.86, 32.86], [-2.77, 7.32, 32.72], [-2.24, 6.26, 32.44], [-4.91, 11.74, 48.45], [0.58, 4.55, 48.06], [-4.39, 10.69, 48.16], [-3.85, 9.62, 47.83], [0.67, 4.38, 45.93], [1.56, 6.38, 45.6], [-3.38, 12.46, 45.55], [-2.86, 11.42, 45.17], [1.73, 6.09, 43.44], [-2.74, 11.12, 43.01], [2.2, 5.04, 43.01], [-4.92, 11.59, 42.57], [-5.57, 9.3, 40.87], [-4.72, 11.29, 40.43], [0.22, 5.22, 40.43], [-3.87, 13.29, 40.0], [-4.52, 11.0, 38.3], [-3.67, 12.99, 37.86], [-4.05, 9.95, 37.86], [1.74, 5.87, 37.42], [1.02, 3.58, 35.7], [1.91, 5.58, 35.28], [-3.03, 11.65, 35.31], [-2.52, 10.61, 34.93], [2.0, 5.36, 33.03], [-2.41, 10.45, 32.8], [-5.04, 11.89, 32.72], [-4.51, 10.84, 32.42], [0.4, 8.71, 48.45], [-1.7, 9.11, 48.06], [0.93, 7.65, 48.16], [1.46, 6.58, 47.83], [-1.61, 8.94, 45.93], [-0.72, 10.94, 45.6], [1.94, 9.42, 45.55], [2.45, 8.38, 45.17], [-0.55, 10.65, 43.44], [2.58, 8.08, 43.01], [-0.08, 9.6, 43.01], [0.4, 8.56, 42.57], [-0.26, 6.27, 40.87], [0.6, 8.26, 40.43], [-2.06, 9.78, 40.43], [-2.35, 2.65, 40.0], [0.8, 7.96, 38.3], [-2.15, 2.35, 37.86], [1.27, 6.91, 37.86], [-0.54, 10.42, 37.42], [-1.27, 8.14, 35.69], [-0.38, 10.14, 35.28], [2.28, 8.61, 35.31], [2.79, 7.58, 34.91], [-0.28, 9.94, 33.03], [2.87, 7.4, 32.79], [0.23, 8.85, 32.73], [0.74, 7.78, 32.47], [-1.88, 13.26, 48.45], [-3.97, 13.66, 48.06], [-1.35, 12.21, 48.16], [-0.81, 11.14, 47.83], [-3.89, 13.5, 45.93], [-6.79, 7.9, 45.6], [-4.14, 6.38, 45.55], [-3.62, 5.34, 45.17], [-6.62, 7.61, 43.44], [-3.49, 5.04, 43.01], [-6.15, 6.56, 43.01], [-1.88, 13.11, 42.57], [-2.54, 10.82, 40.87], [-1.68, 12.81, 40.43], [3.25, 6.74, 40.43], [-4.63, 7.21, 40.0], [-1.48, 12.52, 38.3], [-4.43, 6.91, 37.86], [-1.01, 11.47, 37.86], [-6.61, 7.39, 37.42], [-3.54, 12.69, 35.69], [-6.46, 7.1, 35.27], [-3.79, 5.58, 35.31], [-3.27, 4.54, 34.94], [-6.38, 6.9, 33.06], [-3.16, 4.35, 32.82], [-5.81, 5.84, 32.75], [-1.46, 12.4, 32.47]], "relaxed_positions_A": [[-3.8, 5.7, 7.55], [-0.01, 11.4, 8.71], [-1.9, 5.7, 8.71], [-1.9, 3.8, 9.86], [-3.8, 5.7, 12.46], [-3.8, 3.8, 13.61], [-1.9, 5.7, 13.61], [-1.9, 3.8, 14.76], [-3.8, 5.7, 17.23], [-3.8, 3.8, 18.38], [-1.9, 5.7, 18.38], [-1.9, 3.8, 19.53], [-3.8, 5.7, 22.0], [-3.8, 3.8, 23.15], [-1.9, 5.7, 23.15], [-1.9, 3.8, 24.3], [-3.81, 5.69, 26.96], [0.06, 11.31, 28.05], [-1.98, 5.77, 28.14], [-1.91, 3.8, 29.25], [-3.8, 9.5, 7.55], [-3.8, 7.6, 8.71], [-1.9, 9.5, 8.71], [-1.9, 7.6, 9.86], [-3.8, 9.49, 12.46], [-3.8, 7.59, 13.61], [-1.9, 9.49, 13.61], [-1.9, 7.59, 14.76], [-3.8, 9.49, 17.23], [-3.8, 7.59, 18.38], [-1.9, 9.49, 18.38], [-1.9, 7.59, 19.53], [-3.8, 9.49, 22.0], [-3.8, 7.59, 23.15], [-1.9, 9.49, 23.15], [-1.9, 7.59, 24.3], [-3.85, 9.52, 26.89], [-3.88, 7.66, 28.04], [-1.89, 9.47, 27.93], [-1.93, 7.67, 29.24], [-3.8, 13.29, 7.55], [-3.8, 11.4, 8.71], [-1.9, 13.29, 8.71], [-1.9, 11.4, 9.86], [-3.8, 13.29, 12.46], [-3.8, 11.39, 13.61], [-5.7, 5.7, 13.61], [-1.9, 11.39, 14.76], [-3.8, 13.29, 17.23], [-3.8, 11.39, 18.38], [-5.7, 5.7, 18.38], [-1.9, 11.39, 19.53], [-3.8, 13.29, 22.0], [-3.8, 11.39, 23.15], [-5.7, 5.7, 23.15], [-1.9, 11.39, 24.3], [-3.73, 13.24, 26.92], [-3.79, 11.37, 28.13], [-1.83, 13.22, 28.19], [-1.87, 11.29, 29.23], [-0.0, 1.9, 7.55], [3.79, 7.6, 8.71], [-5.7, 9.5, 8.71], [-5.7, 7.6, 9.86], [0.0, 1.9, 12.46], [0.0, 0.0, 13.61], [-5.7, 9.49, 13.61], [-5.7, 7.59, 14.76], [0.0, 1.9, 17.23], [0.0, 0.0, 18.38], [-5.7, 9.49, 18.38], [-5.7, 7.59, 19.53], [0.0, 1.9, 22.0], [0.0, 0.0, 23.15], [-5.7, 9.49, 23.15], [-5.7, 7.59, 24.3], [-0.0, 1.91, 26.93], [-7.5, 7.54, 28.03], [-5.77, 9.57, 28.11], [-5.69, 7.62, 29.24], [-0.0, 5.7, 7.55], [-0.01, 3.8, 8.71], [1.89, 5.7, 8.71], [1.89, 3.8, 9.86], [0.0, 5.7, 12.46], [0.0, 3.8, 13.61], [1.9, 5.7, 13.61], [1.9, 3.8, 14.76], [0.0, 5.7, 17.23], [0.0, 3.8, 18.38], [1.9, 5.7, 18.38], [1.9, 3.8, 19.53], [0.0, 5.7, 22.0], [0.0, 3.8, 23.15], [1.9, 5.7, 23.15], [1.9, 3.8, 24.3], [-0.04, 5.74, 26.93], [-0.09, 3.87, 28.05], [1.92, 5.69, 27.96], [1.85, 3.85, 29.24], [-0.0, 9.5, 7.55], [-0.01, 7.6, 8.71], [1.89, 9.5, 8.71], [1.89, 7.6, 9.86], [0.0, 9.49, 12.46], [0.0, 7.59, 13.61], [-1.9, 1.9, 13.61], [1.9, 7.59, 14.76], [0.0, 9.49, 17.23], [0.0, 7.59, 18.38], [-1.9, 1.9, 18.38], [1.9, 7.59, 19.53], [0.0, 9.49, 22.0], [0.0, 7.59, 23.15], [-1.9, 1.9, 23.15], [1.9, 7.59, 24.3], [0.06, 9.44, 26.92], [0.03, 7.58, 28.17], [-1.82, 1.83, 28.16], [1.99, 7.52, 29.23], [-0.35, 2.61, 48.43], [-2.45, 3.02, 48.03], [0.18, 1.56, 48.14], [-6.88, 8.09, 47.81], [-2.37, 2.85, 45.91], [-1.47, 4.85, 45.58], [1.19, 3.33, 45.53], [-5.89, 9.88, 45.14], [-1.3, 4.56, 43.42], [-5.77, 9.58, 42.98], [-0.83, 3.51, 42.98], [-0.36, 2.46, 42.55], [2.79, 7.77, 40.85], [-0.16, 2.16, 40.41], [-2.82, 3.68, 40.41], [0.69, 4.16, 39.97], [0.04, 1.87, 38.28], [0.89, 3.86, 37.84], [-7.08, 8.42, 37.84], [-1.29, 4.33, 37.4], [-2.03, 2.06, 35.68], [-1.13, 4.04, 35.26], [-6.06, 10.13, 35.29], [-5.55, 9.09, 34.89], [-1.01, 3.84, 33.06], [-5.47, 8.9, 32.76], [-0.49, 2.78, 32.68], [0.02, 1.74, 32.31], [-2.63, 7.17, 48.43], [-4.73, 7.57, 48.03], [-2.1, 6.12, 48.14], [-1.57, 5.05, 47.81], [-4.64, 7.41, 45.91], [-3.75, 9.4, 45.58], [-1.09, 7.89, 45.53], [-0.58, 6.85, 45.14], [-3.58, 9.11, 43.42], [-0.45, 6.55, 42.98], [-3.11, 8.07, 42.98], [-2.64, 7.02, 42.55], [-3.29, 4.73, 40.85], [-2.44, 6.72, 40.41], [-5.09, 8.24, 40.41], [-1.59, 8.71, 39.97], [-2.24, 6.42, 38.28], [-1.39, 8.41, 37.84], [-1.76, 5.38, 37.84], [-3.57, 8.89, 37.4], [-4.31, 6.62, 35.67], [-3.41, 8.61, 35.24], [-0.75, 7.09, 35.31], [-0.23, 6.04, 34.94], [-3.3, 8.4, 33.0], [-0.15, 5.86, 32.84], [-2.77, 7.32, 32.71], [-2.24, 6.26, 32.43], [-4.91, 11.73, 48.43], [0.59, 4.53, 48.03], [-4.38, 10.67, 48.14], [-3.85, 9.6, 47.81], [0.67, 4.37, 45.91], [1.57, 6.36, 45.58], [-3.37, 12.44, 45.53], [-2.86, 11.4, 45.14], [1.73, 6.07, 43.42], [-2.73, 11.1, 42.98], [2.21, 5.03, 42.98], [-4.92, 11.58, 42.55], [-5.57, 9.29, 40.85], [-4.72, 11.28, 40.41], [0.22, 5.2, 40.41], [-3.86, 13.27, 39.97], [-4.52, 10.98, 38.28], [-3.66, 12.97, 37.84], [-4.04, 9.94, 37.84], [1.74, 5.85, 37.4], [1.02, 3.58, 35.68], [1.91, 5.57, 35.25], [-3.03, 11.65, 35.29], [-2.51, 10.61, 34.91], [2.0, 5.36, 33.01], [-2.4, 10.45, 32.78], [-5.04, 11.89, 32.7], [-4.5, 10.84, 32.4], [0.41, 8.69, 48.43], [-1.69, 9.09, 48.03], [0.94, 7.64, 48.14], [1.47, 6.57, 47.81], [-1.61, 8.93, 45.91], [-0.71, 10.92, 45.58], [1.94, 9.41, 45.53], [2.46, 8.36, 45.14], [-0.54, 10.63, 43.42], [2.59, 8.06, 42.98], [-0.07, 9.59, 42.98], [0.4, 8.54, 42.55], [-0.25, 6.25, 40.85], [0.6, 8.24, 40.41], [-2.06, 9.76, 40.41], [-2.34, 2.64, 39.97], [0.8, 7.94, 38.28], [-2.14, 2.34, 37.84], [1.27, 6.9, 37.84], [-0.53, 10.41, 37.4], [-1.27, 8.14, 35.67], [-0.38, 10.14, 35.25], [2.28, 8.61, 35.29], [2.79, 7.57, 34.9], [-0.27, 9.95, 33.01], [2.87, 7.4, 32.77], [0.23, 8.86, 32.72], [0.74, 7.79, 32.45], [-1.87, 13.25, 48.43], [-3.97, 13.65, 48.03], [-1.34, 12.19, 48.14], [-0.81, 11.12, 47.81], [-3.89, 13.48, 45.91], [-6.79, 7.88, 45.58], [-4.13, 6.37, 45.53], [-3.62, 5.33, 45.14], [-6.62, 7.59, 43.42], [-3.49, 5.03, 42.98], [-6.15, 6.55, 42.98], [-1.88, 13.1, 42.55], [-2.53, 10.81, 40.85], [-1.68, 12.8, 40.41], [3.26, 6.72, 40.41], [-4.62, 7.2, 39.97], [-1.48, 12.5, 38.28], [-4.42, 6.9, 37.84], [-1.0, 11.45, 37.84], [-6.61, 7.37, 37.4], [-3.55, 12.69, 35.67], [-6.45, 7.1, 35.25], [-3.78, 5.57, 35.3], [-3.26, 4.53, 34.93], [-6.38, 6.91, 33.04], [-3.16, 4.35, 32.8], [-5.81, 5.85, 32.73], [-1.45, 12.41, 32.45]], "largest_force_eV_per_A": 0.058}, "notes_on_the_results": {"warnings": ["r²SCAN all but closes SnO's gap, so its edges are less sure."]}, "run_times": ["structure search with the learned potential PET-MAD and D3 (260 atoms): 743 s on 16 vCPUs (AMD EPYC).", "r²SCAN+rVV10 potentials and edges of a bulk crystal in our DFT code, 2 runs (4 atoms): 4 to 7 s each on 16 vCPUs (AMD EPYC, Intel Xeon).", "HSE06 band edges of a bulk crystal in our DFT code, 2 runs (4 atoms): 6 to 8 s each on 16 vCPUs (AMD EPYC).", "r²SCAN+rVV10 relaxation of a slab in our DFT code, 3 runs (120 to 260 atoms): 59 to 286 s each on 16 vCPUs (AMD EPYC).", "r²SCAN+rVV10 single point of a slab in our DFT code, 3 runs (120 to 260 atoms): 42 to 323 s each on 16 vCPUs (AMD EPYC)."]}